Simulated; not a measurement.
{"formula": "Fr2CdTe2", "space_group": "Ibam", "property": "electric field gradients and quadrupole couplings", "method": {"name": "r²SCAN+rVV10", "program": "dft", "known_error": "In our tests on 74 crystals, 83 quadrupole couplings of various elements lay typically 10% from the measured ones, and within 25% four times in five, though small ones can be far off."}, "notes": ["The gradients are for atoms at rest. Vzz is the tensor's principal value of largest size.", "Spin–orbit coupling is left out, which can move the gradients at and beside Te. In our tests it moved some heavy elements' by next to nothing, and Bi's in Bi₂Se₃ by over half.", "We haven't compared a gradient at Fr with measurement, so the known error doesn't cover it.", "The remaining notes are on the crystal's structure and ground state.", "Nearly all the compounds of Fr from which the hull is built are copies of like elements' compounds, so a missing competing phase is likelier than usual.", "The gap in r²SCAN+rVV10 is typically 20 to 30% too narrow, by our tests.", "With spin–orbit coupling a gap in r²SCAN+rVV10 is usually too narrow, so it needn't be nearer the real one than the gap without."], "caution": "Some of these results are doubtful; see the notes after them.", "structure": {"cell": {"a": 8.019, "b": 15.59, "c": 7.448}, "sites": [["Fr", "8j", 0.1748, 0.3551, 0], ["Cd", "4a", 0, 0, 0.25], ["Te", "8j", 0.1873, 0.1021, 0]], "relaxed_in": "r²SCAN+rVV10", "starting_structure": "a guess, made by putting other elements into another crystal's structure, with its cell estimated from like compounds, by learned potentials and a fit to DFT's volumes"}, "values": {"sites": {"Fr": {"Vzz_1e21_V_per_m2": -7.86, "asymmetry": 0.99}, "Cd": {"Vzz_1e21_V_per_m2": -1.91, "asymmetry": 0.78, "Vzz_axis": "along c"}, "Te": {"Vzz_1e21_V_per_m2": -22.3, "asymmetry": 0.08}}}, "ground_state": {"method": "r²SCAN+rVV10", "program": "dft", "energy_above_hull_meV_per_atom": 0, "magnetic_order": "none"}, "notes_on_the_results": {"notes": ["Where the asymmetry is near 1, Vzz's sign and axis say little."]}, "run_times": {"this_property": ["r²SCAN+rVV10 single point with electric field gradients (10 atoms, 96 k-points): 80 s on 4 vCPUs (Intel Xeon)."]}}